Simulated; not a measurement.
{"material": "C2/m HgCdO₂(100) on Pmc2₁ AlGaN₂(010) [wurtzite (10-10)]", "family": "junctions of semiconductors and insulators", "design": {"substrate": "AlGaN2", "film": "HgCdO2", "fit": 1}, "method": "One abrupt interface between two stoichiometric slabs in vacuum, at 0 K, with the film strained to the substrate. Indices are on the axes of each space group's standard setting. Each crystal was relaxed beforehand in r²SCAN+rVV10 in VASP. The learned potential PET-MAD ranked its faces and endings, and with D3 chose the arrangement, and but for magnetic metals and some other magnets set the film's thinning and inner displacements and each slab's far face, which DFT holds as they are. r²SCAN+rVV10 in our DFT code (PAW, 480 eV, dipole correction) relaxed up to 6 Å on each side of the interface, and the same atoms of each slab alone, for up to three pairs of endings. The values are those of the pair with the highest work of separation less the cost of its two cuts, which is the potential's less what the bare slabs gain in DFT. Band edges are those of the unstrained bulk crystals in HSE06, plus any spin–orbit shift from r²SCAN in VASP, lined up by the atoms' potentials in each slab's middle, and followed to the interface along any field there.", "check_against_measurements": {"summary": "The valence offsets were compared with published measurements on 103 pairs, whatever face was measured, and the conduction offsets on 40, many of them derived from measured gaps. They were 0.91 and 0.93 eV off (root mean square). Half of the valence offsets were within 0.38 eV, but 19 missed by over 1 eV, and the worst by 3.9 eV. Sorted afterwards, those with a face that is said to be made neutral by a partly filled plane, or with a warning of a field, did no better than predicting no change, and those with a gap of over 6 eV were about 1.2 eV off. The work and the dipole are unchecked. About a fifth of the library was added after this comparison: most of its magnets, ordered alloys and semimetals, every crystal of over 24 atoms, and those with Pr, Nd or a noble gas.", "properties": {"valence offset": {"bar": "missed, with a mean error in a change of 0.92 eV, against a bar of 0.35 and 1.76 for predicting no change", "least_change_taken_as_resolved": "0.95 eV"}, "conduction offset": {"bar": "missed, with a mean error in a change of 0.70 eV, against a bar of 0.35 and 1.42 for predicting no change", "least_change_taken_as_resolved": "0.95 eV"}}}, "known_limit": "Our DFT code often warns that a k-mesh, which is shifted off Γ, lacks the crystal's symmetry. For 107 bulk crystals with that warning, the HSE06 gaps were within 0.1 eV of VASP's. Its effect on the slabs is untested.", "warnings": ["Under this face, AlGaN₂'s ordered cell has planes with unlike shares of Ga and Al, where a random alloy's are alike. So its bare levels and the values belong to this ordering and ending, and needn't be the alloy's.", "AlGaN₂ is a small ordered cell, which stands for a crystal whose mixed atoms are usually disordered. Its gap and band edges may differ from a random one's by a few tenths of an eV.", "Nothing tests how far the two crystals would react in time, or whether this interface could be grown. Other faces, endings or oxygen contents can give very different values."], "substrate": {"formula": "AlGaN2", "space_group": "Pmc2_1", "lattice_lengths_A": [3.141, 5.435, 5.088], "face": "(010)", "cells_in_the_ending": 1, "outer_planes_before_relaxing": "GaN, AlN at 0.9 Å, AlN at 2.7 Å", "on_the_relaxed_bare_face": "each element's outermost atom lies at a depth of 0.0 Å for N, 0.2 Å for Ga and 0.8 Å for Al", "hse06_gap_eV": 4.39, "r2scan_rvv10_gap_without_spin_orbit_coupling_eV": 3.55, "spin_orbit_coupling_included": true, "bare_ionisation_energy_eV": 6.84, "bare_electron_affinity_eV": 2.45}, "film": {"formula": "HgCdO2", "space_group": "C2/m", "lattice_lengths_A": [6.019, 3.463, 6.466], "face": "(100)", "cells_in_the_ending": 1, "outer_planes_before_relaxing": "O, HgCd at 0.7 Å, O at 1.4 Å, O at 2.9 Å", "on_the_relaxed_bare_face": "each element's outermost atom lies at a depth of 0.0 Å for O, 0.7 Å for Hg and 0.8 Å for Cd", "note": "The lattice lengths are the unstrained crystal's, and the bare levels the strained film's.", "hse06_gap_eV": 1.85, "r2scan_rvv10_gap_without_spin_orbit_coupling_eV": 0.79, "spin_orbit_coupling_included": true, "bare_ionisation_energy_eV": 6.73, "bare_electron_affinity_eV": 4.88}, "fit": "3 cells of HgCdO₂(100) on 4 of AlGaN₂(010), with [001] along [100], in 63.9 Å² and 224 atoms; the film is strained by −2.1% and −2.8% in the plane and +3.6% along its normal", "values": {"valence_offset_eV": -0.06, "conduction_offset_eV": -2.6, "work_of_separation_J_per_m2": 1.02, "shortest_distance_across_A": 1.91, "interface_dipole_eV": -0.17, "alignment": "between types I and II, as the two valence edges are nearly level"}, "standard_errors": {}, "definitions": {"valence_offset_eV": "The film's valence edge less the substrate's.", "conduction_offset_eV": "The film's conduction edge less the substrate's.", "work_of_separation_J_per_m2": "The energy to part the interface into two relaxed slabs, with the film still strained.", "shortest_distance_across_A": "The shortest distance between an atom of the substrate and one of the film.", "interface_dipole_eV": "How far joining raises the film's levels against the substrate's, from where a common vacuum level puts them."}, "search": ["the learned potential PET-MAD, with D3's dispersion, relaxed 32 placings, and has a work of separation of 1.05 J/m² for this one", "AlGaN₂ ends, before relaxing and in one cell of its face, in GaN, AlN at 0.9 Å, AlN at 2.7 Å", "HgCdO₂ ends, before relaxing and in one cell of its face, in O, HgCd at 0.7 Å, O at 1.4 Å, O at 2.9 Å", "AlGaN₂'s indices are on its ordered cell's axes, and its (010) is the (10-10) face of its parent wurtzite"], "other_endings": [], "bonding": "shortest distance across 1.91 Å (O–Ga, the film's atom first); contacts within 1.17 times their covalent radii and 0.7 Å of both atoms' shortest: O–Ga 3.1 per nm² at 1.91–1.94 Å, Cd–N 1.6 per nm² at 2.44 Å", "structure": {"cell_A": [[6.283, 0.0, 0.0], [0.0, 10.175, 0.0], [0.0, 0.0, 57.6]], "symbols": "Ga N Al N N Al N Ga Ga N Al N N Al N Ga Ga N Al N N Al N Ga Ga N Al N N Al N Ga Ga N Al N N Al N Ga Ga N Al N N Al N Ga Ga N Al N N Al N Ga Ga N Al N N Al N Ga Ga N Al N N Al N Ga Ga N Al N N Al N Ga Ga N Al N N Al N Ga Ga N Al N N Al N Ga Ga N Al N N Al N Ga Ga N Al N N Al N Ga Ga N Al N N Al N Ga Ga N Al N N Al N Ga O Hg Cd O O Hg Cd O O Hg Cd O O Hg Cd O O Hg Cd O O Hg Cd O O Hg Cd O O Hg Cd O O Hg Cd O O Hg Cd O O Hg Cd O O Hg Cd O O Hg Cd O O Hg Cd O O Hg Cd O O Hg Cd O O Hg Cd O O Hg Cd O O Hg Cd O O Hg Cd O O Hg Cd O O Hg Cd O O Hg Cd O O Hg Cd O", "substrate_atoms": 128, "positions_from_the_learned_potential_A": [[6.28, 0.17, 6.96], [0.0, 1.96, 6.74], [1.57, 2.53, 7.51], [1.57, 4.42, 7.61], [1.57, 1.89, 9.35], [1.57, 0.01, 9.43], [6.28, 4.5, 10.26], [6.28, 2.53, 10.28], [0.0, 0.0, 12.12], [0.0, 1.96, 12.14], [1.57, 2.54, 13.02], [1.57, 4.43, 13.05], [1.57, 1.89, 14.78], [1.57, 0.0, 14.82], [0.0, 4.51, 15.69], [0.0, 2.55, 15.72], [0.0, 0.0, 17.55], [0.0, 1.96, 17.58], [1.57, 2.54, 18.45], [1.57, 4.43, 18.49], [1.57, 1.89, 20.22], [1.57, 0.0, 20.25], [0.0, 4.51, 21.13], [0.0, 2.55, 21.15], [6.28, 0.0, 22.97], [6.28, 1.97, 23.02], [1.58, 2.55, 23.86], [1.58, 4.44, 23.93], [1.57, 1.89, 25.66], [1.55, 10.17, 25.71], [0.01, 4.5, 26.57], [6.27, 2.69, 26.29], [6.28, 5.26, 6.96], [0.0, 7.05, 6.74], [1.57, 7.62, 7.51], [1.57, 9.51, 7.61], [1.57, 6.98, 9.35], [1.57, 5.1, 9.43], [6.28, 9.59, 10.26], [6.28, 7.62, 10.28], [0.0, 5.09, 12.12], [0.0, 7.05, 12.14], [1.57, 7.63, 13.02], [1.57, 9.52, 13.05], [1.57, 6.98, 14.78], [1.57, 5.09, 14.82], [0.0, 9.6, 15.69], [0.0, 7.63, 15.72], [0.0, 5.09, 17.55], [0.0, 7.05, 17.58], [1.57, 7.63, 18.45], [1.57, 9.52, 18.49], [1.57, 6.98, 20.22], [1.57, 5.09, 20.25], [0.0, 9.6, 21.13], [0.0, 7.63, 21.15], [0.01, 5.08, 22.98], [6.28, 7.05, 23.01], [1.58, 7.64, 23.85], [1.55, 9.53, 23.9], [1.55, 6.96, 25.62], [1.59, 5.08, 25.74], [6.28, 9.6, 26.57], [6.27, 7.79, 26.27], [3.14, 0.17, 6.96], [3.14, 1.96, 6.74], [4.71, 2.53, 7.51], [4.71, 4.42, 7.61], [4.71, 1.89, 9.35], [4.71, 0.01, 9.43], [3.14, 4.5, 10.26], [3.14, 2.53, 10.28], [3.14, 0.0, 12.12], [3.14, 1.96, 12.14], [4.71, 2.54, 13.02], [4.71, 4.43, 13.05], [4.71, 1.89, 14.78], [4.71, 0.0, 14.82], [3.14, 4.51, 15.69], [3.14, 2.55, 15.72], [3.14, 0.0, 17.55], [3.14, 1.96, 17.58], [4.71, 2.54, 18.45], [4.71, 4.43, 18.49], [4.71, 1.89, 20.22], [4.71, 0.0, 20.25], [3.14, 4.51, 21.13], [3.14, 2.55, 21.15], [3.14, 10.16, 22.99], [3.14, 1.95, 23.01], [4.69, 2.55, 23.86], [4.73, 4.43, 23.91], [4.67, 1.88, 25.69], [4.72, 10.16, 25.73], [3.2, 4.56, 26.5], [3.1, 2.68, 26.55], [3.14, 5.26, 6.96], [3.14, 7.05, 6.74], [4.71, 7.62, 7.51], [4.71, 9.51, 7.61], [4.71, 6.98, 9.35], [4.71, 5.1, 9.43], [3.14, 9.59, 10.26], [3.14, 7.62, 10.28], [3.14, 5.09, 12.12], [3.14, 7.05, 12.14], [4.71, 7.63, 13.02], [4.71, 9.52, 13.05], [4.71, 6.98, 14.78], [4.71, 5.09, 14.82], [3.14, 9.6, 15.69], [3.14, 7.63, 15.72], [3.14, 5.09, 17.55], [3.14, 7.05, 17.58], [4.71, 7.63, 18.45], [4.71, 9.52, 18.49], [4.71, 6.98, 20.22], [4.71, 5.09, 20.25], [3.14, 9.6, 21.13], [3.14, 7.63, 21.15], [3.15, 5.08, 22.99], [3.14, 7.04, 23.01], [4.7, 7.65, 23.85], [4.72, 9.54, 23.91], [4.71, 6.97, 25.64], [4.74, 5.09, 25.69], [3.13, 9.49, 26.32], [3.11, 7.62, 26.53], [3.92, 8.26, 50.86], [5.76, 8.26, 50.17], [2.74, 9.95, 50.09], [1.33, 8.26, 49.48], [3.31, 9.96, 47.89], [5.12, 9.95, 47.13], [1.96, 8.26, 47.19], [0.65, 9.95, 46.39], [2.77, 8.35, 45.01], [4.55, 8.21, 44.2], [1.41, 9.91, 44.2], [0.05, 8.08, 43.38], [2.04, 10.05, 41.99], [3.82, 9.91, 41.18], [0.68, 8.21, 41.18], [5.6, 9.77, 40.36], [1.31, 8.35, 38.97], [3.09, 8.21, 38.16], [6.23, 9.91, 38.16], [4.87, 8.08, 37.34], [0.58, 10.05, 35.95], [2.36, 9.91, 35.14], [5.5, 8.21, 35.14], [4.14, 9.77, 34.32], [6.26, 8.11, 32.94], [1.8, 8.13, 32.23], [4.97, 9.87, 32.26], [3.64, 8.14, 31.5], [5.77, 9.87, 30.09], [1.32, 9.87, 29.35], [4.42, 8.22, 29.43], [3.18, 9.87, 28.73], [3.92, 4.87, 50.86], [5.76, 4.87, 50.17], [2.74, 6.56, 50.09], [1.33, 4.87, 49.48], [3.31, 6.57, 47.89], [5.12, 6.56, 47.13], [1.96, 4.86, 47.19], [0.65, 6.55, 46.39], [2.77, 4.96, 45.01], [4.55, 4.82, 44.2], [1.41, 6.52, 44.2], [0.05, 4.69, 43.38], [2.04, 6.65, 41.99], [3.82, 6.52, 41.18], [0.68, 4.82, 41.18], [5.6, 6.38, 40.36], [1.31, 4.96, 38.97], [3.09, 4.82, 38.16], [6.23, 6.52, 38.16], [4.87, 4.69, 37.34], [0.58, 6.65, 35.95], [2.36, 6.52, 35.14], [5.5, 4.82, 35.14], [4.14, 6.38, 34.32], [0.01, 4.79, 32.88], [1.78, 4.8, 31.98], [4.92, 6.41, 32.13], [3.55, 4.8, 31.09], [5.62, 6.36, 29.7], [1.16, 6.58, 29.0], [4.18, 4.78, 28.77], [3.02, 6.87, 28.28], [3.92, 1.48, 50.86], [5.76, 1.47, 50.17], [2.74, 3.17, 50.09], [1.33, 1.47, 49.48], [3.31, 3.17, 47.89], [5.12, 3.16, 47.13], [1.96, 1.47, 47.19], [0.65, 3.16, 46.39], [2.77, 1.57, 45.01], [4.55, 1.43, 44.2], [1.41, 3.12, 44.2], [0.05, 1.29, 43.38], [2.04, 3.26, 41.99], [3.82, 3.13, 41.18], [0.68, 1.43, 41.18], [5.6, 2.99, 40.36], [1.31, 1.57, 38.97], [3.09, 1.43, 38.16], [6.23, 3.12, 38.16], [4.87, 1.29, 37.34], [0.58, 3.26, 35.95], [2.36, 3.13, 35.14], [5.5, 1.43, 35.14], [4.14, 2.99, 34.32], [6.24, 1.47, 32.95], [1.79, 1.44, 32.25], [4.9, 3.17, 32.14], [3.63, 1.41, 31.54], [5.56, 3.2, 29.81], [1.12, 2.97, 29.15], [4.41, 1.33, 29.47], [2.96, 2.65, 28.44]], "relaxed_positions_A": [[6.28, 0.17, 6.96], [0.0, 1.96, 6.74], [1.57, 2.53, 7.51], [1.57, 4.42, 7.61], [1.57, 1.89, 9.35], [1.57, 0.01, 9.43], [6.28, 4.5, 10.26], [6.28, 2.53, 10.28], [0.0, 0.0, 12.12], [0.0, 1.96, 12.14], [1.57, 2.54, 13.02], [1.57, 4.43, 13.05], [1.57, 1.89, 14.78], [1.57, 0.0, 14.82], [0.0, 4.51, 15.69], [0.0, 2.55, 15.72], [0.0, 0.0, 17.55], [0.0, 1.96, 17.58], [1.57, 2.54, 18.45], [1.57, 4.43, 18.49], [1.57, 1.89, 20.22], [1.57, 0.0, 20.25], [0.0, 4.51, 21.13], [0.0, 2.55, 21.15], [6.29, 0.0, 22.98], [6.28, 1.97, 23.02], [1.58, 2.55, 23.86], [1.58, 4.43, 23.94], [1.58, 1.88, 25.66], [1.58, 10.15, 25.73], [0.02, 4.5, 26.59], [6.27, 2.68, 26.29], [6.28, 5.26, 6.96], [0.0, 7.05, 6.74], [1.57, 7.62, 7.51], [1.57, 9.51, 7.61], [1.57, 6.98, 9.35], [1.57, 5.1, 9.43], [6.28, 9.59, 10.26], [6.28, 7.62, 10.28], [0.0, 5.09, 12.12], [0.0, 7.05, 12.14], [1.57, 7.63, 13.02], [1.57, 9.52, 13.05], [1.57, 6.98, 14.78], [1.57, 5.09, 14.82], [0.0, 9.6, 15.69], [0.0, 7.63, 15.72], [0.0, 5.09, 17.55], [0.0, 7.05, 17.58], [1.57, 7.63, 18.45], [1.57, 9.52, 18.49], [1.57, 6.98, 20.22], [1.57, 5.09, 20.25], [0.0, 9.6, 21.13], [0.0, 7.63, 21.15], [0.02, 5.09, 22.99], [6.28, 7.05, 23.01], [1.58, 7.65, 23.85], [1.56, 9.53, 23.9], [1.55, 6.95, 25.63], [1.61, 5.08, 25.76], [6.29, 9.6, 26.57], [6.28, 7.79, 26.28], [3.14, 0.17, 6.96], [3.14, 1.96, 6.74], [4.71, 2.53, 7.51], [4.71, 4.42, 7.61], [4.71, 1.89, 9.35], [4.71, 0.01, 9.43], [3.14, 4.5, 10.26], [3.14, 2.53, 10.28], [3.14, 0.0, 12.12], [3.14, 1.96, 12.14], [4.71, 2.54, 13.02], [4.71, 4.43, 13.05], [4.71, 1.89, 14.78], [4.71, 0.0, 14.82], [3.14, 4.51, 15.69], [3.14, 2.55, 15.72], [3.14, 0.0, 17.55], [3.14, 1.96, 17.58], [4.71, 2.54, 18.45], [4.71, 4.43, 18.49], [4.71, 1.89, 20.22], [4.71, 0.0, 20.25], [3.14, 4.51, 21.13], [3.14, 2.55, 21.15], [3.14, 10.16, 23.0], [3.14, 1.95, 23.01], [4.7, 2.54, 23.86], [4.73, 4.43, 23.91], [4.68, 1.88, 25.69], [4.71, 10.15, 25.74], [3.21, 4.54, 26.52], [3.12, 2.66, 26.54], [3.14, 5.26, 6.96], [3.14, 7.05, 6.74], [4.71, 7.62, 7.51], [4.71, 9.51, 7.61], [4.71, 6.98, 9.35], [4.71, 5.1, 9.43], [3.14, 9.59, 10.26], [3.14, 7.62, 10.28], [3.14, 5.09, 12.12], [3.14, 7.05, 12.14], [4.71, 7.63, 13.02], [4.71, 9.52, 13.05], [4.71, 6.98, 14.78], [4.71, 5.09, 14.82], [3.14, 9.6, 15.69], [3.14, 7.63, 15.72], [3.14, 5.09, 17.55], [3.14, 7.05, 17.58], [4.71, 7.63, 18.45], [4.71, 9.52, 18.49], [4.71, 6.98, 20.22], [4.71, 5.09, 20.25], [3.14, 9.6, 21.13], [3.14, 7.63, 21.15], [3.15, 5.08, 23.0], [3.14, 7.04, 23.01], [4.7, 7.65, 23.86], [4.73, 9.54, 23.9], [4.72, 6.96, 25.65], [4.75, 5.09, 25.7], [3.15, 9.5, 26.36], [3.12, 7.66, 26.53], [3.81, 8.24, 50.89], [5.64, 8.24, 50.2], [2.62, 9.94, 50.12], [1.21, 8.24, 49.51], [3.19, 9.94, 47.92], [5.0, 9.93, 47.16], [1.84, 8.24, 47.23], [0.54, 9.93, 46.42], [2.65, 8.33, 45.04], [4.43, 8.2, 44.23], [1.29, 9.89, 44.23], [-0.07, 8.06, 43.41], [1.92, 10.03, 42.03], [3.7, 9.89, 41.21], [0.56, 8.19, 41.21], [5.48, 9.76, 40.4], [1.19, 8.33, 39.01], [2.97, 8.2, 38.19], [6.11, 9.89, 38.19], [4.75, 8.06, 37.38], [0.46, 10.03, 35.99], [2.24, 9.89, 35.17], [5.38, 8.19, 35.17], [4.02, 9.76, 34.36], [6.18, 8.09, 33.01], [1.74, 8.1, 32.3], [4.89, 9.85, 32.3], [3.58, 8.09, 31.58], [5.72, 9.83, 30.19], [1.3, 9.84, 29.51], [4.39, 8.17, 29.48], [3.15, 9.83, 28.93], [3.81, 4.85, 50.89], [5.64, 4.85, 50.2], [2.62, 6.55, 50.12], [1.21, 4.85, 49.51], [3.19, 6.55, 47.92], [5.0, 6.54, 47.16], [1.84, 4.85, 47.23], [0.54, 6.54, 46.42], [2.65, 4.94, 45.04], [4.43, 4.8, 44.23], [1.29, 6.5, 44.23], [-0.07, 4.67, 43.41], [1.92, 6.64, 42.03], [3.7, 6.5, 41.21], [0.56, 4.8, 41.21], [5.48, 6.37, 40.4], [1.19, 4.94, 39.01], [2.97, 4.8, 38.19], [6.11, 6.5, 38.19], [4.75, 4.67, 37.38], [0.46, 6.64, 35.99], [2.24, 6.5, 35.17], [5.38, 4.8, 35.17], [4.02, 6.37, 34.36], [-0.07, 4.77, 32.94], [1.71, 4.78, 32.01], [4.86, 6.38, 32.15], [3.48, 4.79, 31.11], [5.61, 6.33, 29.76], [1.15, 6.55, 29.01], [4.16, 4.77, 28.76], [3.01, 6.85, 28.29], [3.81, 1.46, 50.89], [5.64, 1.46, 50.2], [2.62, 3.15, 50.12], [1.21, 1.46, 49.51], [3.19, 3.16, 47.92], [5.0, 3.15, 47.16], [1.84, 1.45, 47.23], [0.54, 3.15, 46.42], [2.65, 1.55, 45.04], [4.43, 1.41, 44.23], [1.29, 3.11, 44.23], [-0.07, 1.28, 43.41], [1.92, 3.24, 42.03], [3.7, 3.11, 41.21], [0.56, 1.41, 41.21], [5.48, 2.97, 40.4], [1.19, 1.55, 39.01], [2.97, 1.41, 38.19], [6.11, 3.11, 38.19], [4.75, 1.28, 37.38], [0.46, 3.24, 35.99], [2.24, 3.11, 35.17], [5.38, 1.41, 35.17], [4.02, 2.97, 34.36], [6.17, 1.45, 33.01], [1.73, 1.43, 32.31], [4.84, 3.15, 32.16], [3.57, 1.42, 31.6], [5.55, 3.18, 29.85], [1.11, 2.95, 29.16], [4.38, 1.31, 29.5], [2.96, 2.63, 28.45]], "largest_force_eV_per_A": 0.072}, "run_times": ["structure search with the learned potential PET-MAD and D3 (224 atoms): 511 s on 16 vCPUs (AMD EPYC).", "r²SCAN+rVV10 potentials and edges of a bulk crystal in our DFT code, 2 runs (4 to 8 atoms): 4 to 5 s each on 16 vCPUs (AMD EPYC).", "HSE06 band edges of a bulk crystal in our DFT code, 2 runs (4 to 8 atoms): 6 to 7 s each on 16 vCPUs (AMD EPYC).", "r²SCAN+rVV10 relaxation of a slab in our DFT code, 3 runs (96 to 224 atoms): 131 to 1,687 s each on 16 vCPUs (Intel Xeon).", "r²SCAN+rVV10 single point of a slab in our DFT code, 3 runs (96 to 224 atoms): 57 to 362 s each on 16 vCPUs (Intel Xeon)."]}